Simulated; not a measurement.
{"series": "Thermal ALD on NiAl(100) from Ni(CH2CHCH2)Cp", "what_changes": "the co-reactant", "about": "These values are gathered from the members' own records, and the series may have further members that aren't given here. A pair of members is compared in the methods that have both. The methods disagree on it if two put it in opposite orders, each by more than any stated margin, and it's otherwise too close to tell if one is within that margin. Signs are counted likewise. A percentage is null where the mean size is within the margin. Agreement between methods doesn't show that they're right.", "quantities": [{"quantity": "the width of the film's window of self-limited growth up to 400 °C, in K (25 for each temperature in it)", "methods_and_checks": ["Our own mean-field simulations of thermal ALD on one face of the film, every 25 °C from 50 to 650 °C, with rate constants from plane-wave DFT: rev-vdW-DF2's structures and vibrations, and each functional's single points. Doses are 10 Pa of the precursor for 2 s and 100 Pa of each co-reactant for 10 s. optB88-vdW is close kin to rev-vdW-DF2, and RPBE has no dispersion, which can give a molecule a false barrier to landing. The model has only the film's own surface and buries free carbon only where a quantity says so, so it can miss the decomposition that ends a real window. It assumes that by-products never return, so that an uphill cycle can run, that a dose of Si or B limits itself, and that just one layer of a compound film can react in a cycle, and mixes freely. It also assumes that H and a co-reactant's own species don't crowd the precursor's, though in DFT's layers they do. Many windows rest on that, so a note gives rev-vdW-DF2's value with shared crowding where it differs. Each cycle has its own list of steps, whose choice can change a carbon-bearing precursor's growth hundreds of times, and decide whether there is any. A full layer can jam, since a step's products need their whole size in it, which can give a false lack of growth. Growth can be very sensitive to those sizes: making one residue 7% smaller cut one cycle's a hundredfold, and giving fragments that differ only in H their own sizes, in place of one, moved some onsets by over 200 K, in several functionals alike. Growth counts as the film's where it's near its composition, the precursor doesn't go on depositing with its residues, and no one foreign solid stays favoured, with over one atom a nm² of its foreign elements on the face, through all the doses (in unlimited growth, the precursor's) of the last cycle, or of most of the last ones where they swing. One usually is after some dose, so a real film may be impure. Growth doesn't count as self-limited where a longer dose of the precursor, or of a co-reactant with Al or Zn, was found to raise the deposit steeply, to several layers. All four functionals put every checked deposition from a halide, a carbonyl or RuO4 too far uphill, by about half of its enthalpy's mean size, so a lack of growth, or etching, may be false even where they agree. This model missed our pass mark against published processes (70% of each outcome right, and temperatures within 50 K, better than guessing their median and 75% in order). So did an earlier version, whose cases guided its changes. It ran at its own doses, on flat faces, and is fitted to no case, but wasn't built blind to any. Growth counted, self-limited or not, at any temperature that the paper tried, unless one foreign solid stayed favoured. The figures are rev-vdW-DF2's. Its new cases are too few for a pass. Of 6 processes that grew the metal, it grew it in 3, but all of those are just old cases with one more dose. In 6 that grew an oxide or a nitride, it grew no metal, but nothing else either. For 7 precursors, its temperatures of decomposition were a mean 219 K from the published ones (42% of the absolute temperature; +162 K with its sign), or 120 K (23%; +40 K) if their carbon can become graphite, against 85 K for guessing their median. Many of the published ones are only upper bounds, and one is disputed. On the old cases, which are no test of the changes, it grew the metal in 19 of the 24 that did (RPBE in 4, and rev-vdW-DF2 in 2 if every adsorbate crowds every other), and wrongly in 3 of the 11 that didn't. It was off by 78 K (16%; +58 K) in 18 lowest reported temperatures of growth, against 47 K for guessing, and by 267 K (50%; +255 K) in 8 of decomposition, or 126 K (24%; +37 K) with graphite, against 86 K. Temperatures outside 50 to 650 °C count as those ends, and without graphite 9 of the 15 precursors didn't decompose below 650 °C. Most of the processes that grew the metal burn the ligands of Ru, Rh or Ir, and none confirms the model's growth from a chloride, or of a silicide or an aluminide. The model also missed our pass mark on published processes for Co, Cu, Ni, Pt, W and four nitrides, with no silicide or aluminide among them. They were listed beforehand, but the model was then changed after runs on closely related cycles, and a few weren't calculated. In rev-vdW-DF2 it grew the metal in 13 of 15 that did (7 if every adsorbate crowds every other, and 4 in RPBE), though two of those were only a Cu precursor's own decomposition. The count stayed at 13 until more of nitrogen's steps were added, which made it 14, but that came after these results had been seen, so the gain is no test. It grew the metal in just 2 of 12 more that had been set aside as poorer tests. It grew a conducting nitride in 2 of 10 that did, and only from 450 °C. Of 28 that gave an oxide, another nitride or nothing, it wrongly grew the conductor in 11 (4 with that crowding), and nothing in 14. With O₂ or O₃ as the only co-reactant, all 12 processes of Co, Cu, Ni and W really gave oxides, but it gave the metal in 7. It was off by a mean 122 K (23% of the absolute temperature; +89 K with its sign) in 11 lowest reported temperatures of growth, most of all on the nitrides, against 79 K for guessing their median. In 11 temperatures of decomposition, many only bounds and none on Cu or Ni, it was off by 264 K (51%; +264 K), or 135 K (26%; +84 K) with graphite, against 66 K. Those figures count as 650 °C the 2 that didn't grow below that, and the 7 that didn't decompose (1 with graphite)."], "members": [{"member": "Al(C2H5)3", "note": "Any metal from the precursor by itself grows at this compound face's rates, though it would soon cover the face, so such growth may be false. As the precursor lands, a ligand already lets go of much of its hold on the metal, so its binding includes that, and its first barriers aren't those of the whole molecule. Whether a search finds such a form is partly chance, and can make similar precursors' binding differ by over 2 eV. The precursor's carbon has no sink in the model's main runs, so any that stays shuts the face, and limits the growth by assumption. A lack of deposition by the precursor alone, or a window's upper end, is therefore no sign that it's stable. In the other limit, if its carbon can also become graphite with no barrier, which may be too easy, the precursor alone first goes on depositing at 450 °C in rev-vdW-DF2. Only bare C atoms and chains become graphite, so any other fragments can jam the face, and delay that by over 100 K. At 200 and 400 °C in rev-vdW-DF2; 125 °C in r²SCAN+rVV10; 350 °C in optB88-vdW the cycles don't settle, but swing, and their mean is given. Such swings need the model's uniform layer, and may not be real. In rev-vdW-DF2 at 350 and 400 °C a dose converts or removes nearly all of the main solid in the one layer within reach, so with a deeper reach it might go on.", "rev-vdW-DF2": 0.0, "r²SCAN+rVV10": 0.0, "optB88-vdW": 0.0, "RPBE": 0.0}, {"member": "Al(CH3)2Cl and then H2", "note": "Any metal from the precursor by itself grows at this compound face's rates, though it would soon cover the face, so such growth may be false. As the precursor lands, a ligand already lets go of much of its hold on the metal, so its binding includes that, and its first barriers aren't those of the whole molecule. Whether a search finds such a form is partly chance, and can make similar precursors' binding differ by over 2 eV. The precursor's carbon has no sink in the model's main runs, so any that stays shuts the face, and limits the growth by assumption. A lack of deposition by the precursor alone, or a window's upper end, is therefore no sign that it's stable. In the other limit, if its carbon can also become graphite with no barrier, which may be too easy, the precursor alone first goes on depositing at 450 °C in rev-vdW-DF2. Only bare C atoms and chains become graphite, so any other fragments can jam the face, and delay that by over 100 K. At 300 °C in optB88-vdW, where no growth is given, Ni starts to deposit within 200 more cycles, though perhaps not as the pure film. A functional was run so long at one temperature at most, so growth may start late at others too. In rev-vdW-DF2 at 350 to 375 °C a dose converts or removes nearly all of the main solid in the one layer within reach, so with a deeper reach it might go on. Near or below the simulated amounts of C*, DFT's layers rebuild the face or react, so their saturation is unsure, and a real face may go on reacting.", "rev-vdW-DF2": 0.0, "r²SCAN+rVV10": 0.0, "optB88-vdW": 0.0, "RPBE": 0.0}, {"member": "Al(CH3)3", "note": "Any metal from the precursor by itself grows at this compound face's rates, though it would soon cover the face, so such growth may be false. As the precursor lands, a ligand already lets go of much of its hold on the metal, so its binding includes that, and its first barriers aren't those of the whole molecule. Whether a search finds such a form is partly chance, and can make similar precursors' binding differ by over 2 eV. The precursor's carbon has no sink in the model's main runs, so any that stays shuts the face, and limits the growth by assumption. A lack of deposition by the precursor alone, or a window's upper end, is therefore no sign that it's stable. In the other limit, if its carbon can also become graphite with no barrier, which may be too easy, the precursor alone first goes on depositing at 450 °C in rev-vdW-DF2. Only bare C atoms and chains become graphite, so any other fragments can jam the face, and delay that by over 100 K. Near or below the simulated amounts of C*, DFT's layers rebuild the face or react, so their saturation is unsure, and a real face may go on reacting.", "rev-vdW-DF2": 0.0, "r²SCAN+rVV10": 0.0, "optB88-vdW": 0.0, "RPBE": 0.0}, {"member": "Al(CH3)3 and then H2", "note": "Any metal from the precursor by itself grows at this compound face's rates, though it would soon cover the face, so such growth may be false. As the precursor lands, a ligand already lets go of much of its hold on the metal, so its binding includes that, and its first barriers aren't those of the whole molecule. Whether a search finds such a form is partly chance, and can make similar precursors' binding differ by over 2 eV. The precursor's carbon has no sink in the model's main runs, so any that stays shuts the face, and limits the growth by assumption. A lack of deposition by the precursor alone, or a window's upper end, is therefore no sign that it's stable. In the other limit, if its carbon can also become graphite with no barrier, which may be too easy, the precursor alone first goes on depositing at 450 °C in rev-vdW-DF2. Only bare C atoms and chains become graphite, so any other fragments can jam the face, and delay that by over 100 K. At 300 °C in optB88-vdW, where no growth is given, Ni starts to deposit within 200 more cycles, though perhaps not as the pure film. A functional was run so long at one temperature at most, so growth may start late at others too. In rev-vdW-DF2 at 350 to 375 °C a dose converts or removes nearly all of the main solid in the one layer within reach, so with a deeper reach it might go on. Near or below the simulated amounts of C*, DFT's layers rebuild the face or react, so their saturation is unsure, and a real face may go on reacting.", "rev-vdW-DF2": 0.0, "r²SCAN+rVV10": 0.0, "optB88-vdW": 0.0, "RPBE": 0.0}, {"member": "Al(CH3CH(CH2)CH3)3", "note": "Any metal from the precursor by itself grows at this compound face's rates, though it would soon cover the face, so such growth may be false. As the precursor lands, a ligand already lets go of much of its hold on the metal, so its binding includes that, and its first barriers aren't those of the whole molecule. Whether a search finds such a form is partly chance, and can make similar precursors' binding differ by over 2 eV. The precursor's carbon has no sink in the model's main runs, so any that stays shuts the face, and limits the growth by assumption. A lack of deposition by the precursor alone, or a window's upper end, is therefore no sign that it's stable. In the other limit, if its carbon can also become graphite with no barrier, which may be too easy, the precursor alone first goes on depositing at 450 °C in rev-vdW-DF2. Only bare C atoms and chains become graphite, so any other fragments can jam the face, and delay that by over 100 K. At 50 °C in r²SCAN+rVV10; 350 °C in optB88-vdW the cycles don't settle, but swing, and their mean is given. Such swings need the model's uniform layer, and may not be real. In rev-vdW-DF2 at 350 to 375 °C a dose converts or removes nearly all of the main solid in the one layer within reach, so with a deeper reach it might go on.", "rev-vdW-DF2": 0.0, "r²SCAN+rVV10": 0.0, "optB88-vdW": 0.0, "RPBE": 0.0}, {"member": "Al(N(CH3)2)3 and then H2", "note": "Any metal from the precursor by itself grows at this compound face's rates, though it would soon cover the face, so such growth may be false. As the precursor lands, a ligand already lets go of much of its hold on the metal, so its binding includes that, and its first barriers aren't those of the whole molecule. Whether a search finds such a form is partly chance, and can make similar precursors' binding differ by over 2 eV. The precursor's carbon has no sink in the model's main runs, so any that stays shuts the face, and limits the growth by assumption. A lack of deposition by the precursor alone, or a window's upper end, is therefore no sign that it's stable. In the other limit, if its carbon can also become graphite with no barrier, which may be too easy, the precursor alone first goes on depositing at 450 °C in rev-vdW-DF2. Only bare C atoms and chains become graphite, so any other fragments can jam the face, and delay that by over 100 K. At 375 °C in optB88-vdW the cycles don't settle, but swing, and their mean is given. Such swings need the model's uniform layer, and may not be real.", "rev-vdW-DF2": 0.0, "r²SCAN+rVV10": 0.0, "optB88-vdW": 0.0, "RPBE": 0.0}, {"member": "AlCl3 and then H2", "note": "Any metal from the precursor by itself grows at this compound face's rates, though it would soon cover the face, so such growth may be false. As the precursor lands, a ligand already lets go of much of its hold on the metal, so its binding includes that, and its first barriers aren't those of the whole molecule. Whether a search finds such a form is partly chance, and can make similar precursors' binding differ by over 2 eV. The precursor's carbon has no sink in the model's main runs, so any that stays shuts the face, and limits the growth by assumption. A lack of deposition by the precursor alone, or a window's upper end, is therefore no sign that it's stable. In the other limit, if its carbon can also become graphite with no barrier, which may be too easy, the precursor alone first goes on depositing at 450 °C in rev-vdW-DF2. Only bare C atoms and chains become graphite, so any other fragments can jam the face, and delay that by over 100 K.", "rev-vdW-DF2": 0.0, "r²SCAN+rVV10": 0.0, "optB88-vdW": 0.0, "RPBE": 0.0}, {"member": "AlH(CH3)2", "note": "With shared crowding, 25 K. Any metal from the precursor by itself grows at this compound face's rates, though it would soon cover the face, so such growth may be false. As the precursor lands, a ligand already lets go of much of its hold on the metal, so its binding includes that, and its first barriers aren't those of the whole molecule. Whether a search finds such a form is partly chance, and can make similar precursors' binding differ by over 2 eV. The precursor's carbon has no sink in the model's main runs, so any that stays shuts the face, and limits the growth by assumption. A lack of deposition by the precursor alone, or a window's upper end, is therefore no sign that it's stable. In the other limit, if its carbon can also become graphite with no barrier, which may be too easy, the precursor alone first goes on depositing at 450 °C in rev-vdW-DF2. Only bare C atoms and chains become graphite, so any other fragments can jam the face, and delay that by over 100 K. In rev-vdW-DF2 at 275 to 325 °C a dose converts or removes nearly all of the main solid in the one layer within reach, so with a deeper reach it might go on. Near or below the simulated amounts of C*, DFT's layers rebuild the face or react, so their saturation is unsure, and a real face may go on reacting.", "rev-vdW-DF2": 0.0, "r²SCAN+rVV10": 0.0, "optB88-vdW": 0.0, "RPBE": 0.0}, {"member": "AlH3(N(CH3)3)", "note": "Any metal from the precursor by itself grows at this compound face's rates, though it would soon cover the face, so such growth may be false. As the precursor lands, a ligand already lets go of much of its hold on the metal, so its binding includes that, and its first barriers aren't those of the whole molecule. Whether a search finds such a form is partly chance, and can make similar precursors' binding differ by over 2 eV. The precursor's carbon has no sink in the model's main runs, so any that stays shuts the face, and limits the growth by assumption. A lack of deposition by the precursor alone, or a window's upper end, is therefore no sign that it's stable. In the other limit, if its carbon can also become graphite with no barrier, which may be too easy, the precursor alone first goes on depositing at 450 °C in rev-vdW-DF2. Only bare C atoms and chains become graphite, so any other fragments can jam the face, and delay that by over 100 K. At 350 to 375 °C in rev-vdW-DF2 the cycles don't settle, but swing, and their mean is given. Such swings need the model's uniform layer, and may not be real. In rev-vdW-DF2 at 275 °C a dose converts or removes nearly all of the main solid in the one layer within reach, so with a deeper reach it might go on. Near or below the simulated amounts of N*, DFT's layers rebuild the face or react, so their saturation is unsure, and a real face may go on reacting.", "rev-vdW-DF2": 0.0, "r²SCAN+rVV10": 0.0, "optB88-vdW": 0.0, "RPBE": 0.0}, {"member": "AlI3 and then H2", "note": "Any metal from the precursor by itself grows at this compound face's rates, though it would soon cover the face, so such growth may be false. As the precursor lands, a ligand already lets go of much of its hold on the metal, so its binding includes that, and its first barriers aren't those of the whole molecule. Whether a search finds such a form is partly chance, and can make similar precursors' binding differ by over 2 eV. The precursor's carbon has no sink in the model's main runs, so any that stays shuts the face, and limits the growth by assumption. A lack of deposition by the precursor alone, or a window's upper end, is therefore no sign that it's stable. In the other limit, if its carbon can also become graphite with no barrier, which may be too easy, the precursor alone first goes on depositing at 450 °C in rev-vdW-DF2. Only bare C atoms and chains become graphite, so any other fragments can jam the face, and delay that by over 100 K.", "rev-vdW-DF2": 0.0, "r²SCAN+rVV10": 0.0, "optB88-vdW": 0.0, "RPBE": 0.0}], "agreement": {"margin": 25.0, "all methods but RPBE": {"on_each_member's_sign": {"agree": 0, "disagree": 0, "too_close_to_tell": 10}, "on_each_pair's_order": {"agree": 0, "disagree": 0, "too_close_to_tell": 45}}, "all methods": {"on_each_member's_sign": {"agree": 0, "disagree": 0, "too_close_to_tell": 10}, "on_each_pair's_order": {"agree": 0, "disagree": 0, "too_close_to_tell": 45}}, "r²SCAN+rVV10 against rev-vdW-DF2": {"on_each_member's_sign": {"agree": 0, "disagree": 0, "too_close_to_tell": 10}, "on_each_pair's_order": {"agree": 0, "disagree": 0, "too_close_to_tell": 45}, "mean_difference": 0.0, "mean_absolute_difference_as_percent_of_the_mean_size": null, "mean_absolute_difference_in_changes_between_members_as_percent_of_their_mean_size": null}, "optB88-vdW against rev-vdW-DF2": {"on_each_member's_sign": {"agree": 0, "disagree": 0, "too_close_to_tell": 10}, "on_each_pair's_order": {"agree": 0, "disagree": 0, "too_close_to_tell": 45}, "mean_difference": 0.0, "mean_absolute_difference_as_percent_of_the_mean_size": null, "mean_absolute_difference_in_changes_between_members_as_percent_of_their_mean_size": null}, "RPBE against rev-vdW-DF2": {"on_each_member's_sign": {"agree": 0, "disagree": 0, "too_close_to_tell": 10}, "on_each_pair's_order": {"agree": 0, "disagree": 0, "too_close_to_tell": 45}, "mean_difference": 0.0, "mean_absolute_difference_as_percent_of_the_mean_size": null, "mean_absolute_difference_in_changes_between_members_as_percent_of_their_mean_size": null}}}]}